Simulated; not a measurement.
{"property": "nucleation of a metal on a surface: a small cluster, flat against heaped", "metal": "Zn", "atoms": 2, "substrate": "Ir(111)", "series": ["Zn clusters on Ir(111), by the number of atoms", "Clusters of 2 atoms on Ir(111), by the metal", "Clusters of 2 Zn atoms, by the substrate"], "slab": "The slab was cut from the bulk crystal, and its lowest 32 atoms are held. Its cell has 64 atoms.", "method": "Plane-wave PAW DFT, with a dipole correction, a 3×3 k-mesh and 0.15 eV of Gaussian smearing, from which the energies are extrapolated to none. r²SCAN+rVV10 (cutoff 570 eV) chose the structures. RPBE (420 eV) and PBEsol (420 eV) relaxed those again wherever they give a value, with no wider search. Each of these has its own lattice constant. In the DFT code each final energy had a search for lower electronic states with collinear spins, which doesn't try every magnetic order. There is no spin–orbit, zero-point or thermal term, and no vibrations were calculated. The free atom is in each method's lowest state, which needn't be the real atom's.", "search": "The learned potentials PET-MAD-S v1.6.0 and PET-OMat-S v1.0.0 (with D3) relaxed 200 random, grown and altered starts, and any that split or came within 4.3 Å of its periodic image was dropped. r²SCAN+rVV10 at 450 eV on a 2×2 k-mesh shifted off Γ began to relax 10 of their low structures, and went on with 8, of which 4 had the full settings. A potential also chose some of the relaxations' steps, but every structure here ends on DFT's own forces (at most 0.06 eV/Å, or 0.08 in the other relaxed methods).", "definitions": "A cluster is heaped if an atom sits on top of others, or stands over 1.2 Å above one and clearly further from the slab, so an upright one counts. Any other is called flat, and can be tilted, puckered or even three-dimensional. Either may be a saddle. One under which a bond of the slab has parted counts apart, as reacted. Reactions, alloying and defects weren't searched for. But for their difference, the energies are of the lower of flat and heaped, and a positive binding is a gain.", "known_errors": "This method missed our own marks against measurements. In r²SCAN+rVV10, dimers' binding on metals had a median error of 47% (0.09 eV; always guessing the measured median gives 34%), too strong in 6 of 14, with the right sign in 10 of 11 changes over 0.1 eV. Lone atoms' binding, nearly all on metals, had a median error of 26% (0.53 eV; always guessing the measured median gives 15%), too strong in 21 of 26, with the right sign in 48 of 62 changes over 0.1 eV. Whether the flat cluster of six is the lower gave the observed wetting in 50 of 59 pairs, and wrongly said 'wets' in 9 and 'does not wet' in 0, while guessing that metals alone are wetted gets 50. No nitride, silica or passivated face was among these. A search of twice the effort from another seed, on 25 random pairs of this sort, ended over 0.1 eV lower for 8 of 129 structures and as much higher for 1 (by at most 1.2 eV, or 11% of that one's binding against free atoms). It found 6 forms that the first hadn't, and missed 3. With a denser mesh (and a metal one layer thicker) or a wider sheet, the binding per atom of 12 clusters of four against free atoms moved by at most 0.09 eV (2%). Heaped less flat moved by at most 0.11 eV (10% of its mean size), but for one case whose new search missed the lowest heap, by 2.0 eV.", "energies_eV": {"heaped less flat, for the whole cluster (positive if flat is lower)": {"r²SCAN+rVV10": 1.33, "RPBE": 0.74, "PBEsol": 1.24}, "binding per atom, against lone adatoms": {"r²SCAN+rVV10": 0.02, "RPBE": -0.01, "PBEsol": 0.01}, "binding of the last atom, against a lone adatom": {"r²SCAN+rVV10": 0.04, "RPBE": -0.01, "PBEsol": 0.02}, "energy per atom over the bulk metal": {"r²SCAN+rVV10": -0.41, "RPBE": -0.43, "PBEsol": -0.36}, "binding per atom, against free atoms": {"r²SCAN+rVV10": 2.09, "RPBE": 1.17, "PBEsol": 1.95}}, "agreement_on_the_sign": {"heaped less flat, for the whole cluster (positive if flat is lower)": "all 3 methods agree", "binding per atom, against lone adatoms": "too close to tell, as a value is within 0.04 eV of zero"}, "structures_in_r²SCAN+rVV10": {"surface_cell_ang": [[10.84, 0.0], [5.42, 9.39]], "flat": {"shape": "a line", "raised_atoms": 0, "distances_between_neighbours_ang": [2.71], "each_atom's_nearest_in_the_slab_ang": ["Ir 2.52, Ir 2.53, Ir 2.56", "Ir 2.52, Ir 2.53, Ir 2.56"], "heights_over_the_clean_slab's_highest_atom_but_H_ang": [1.98, 1.98], "largest_move_of_a_slab_atom_but_H_ang": 0.08, "bader_charge_e": 0.79, "atoms'_Hirshfeld_moments_muB": [0.0, 0.0], "moment_of_the_cell_muB": 0.0, "work_function_eV": 4.75, "binding_within_the_cluster_lifted_off_and_frozen_eV": 0.05, "binding_of_that_frozen_cluster_to_the_slab_eV": 4.13, "distance_to_its_periodic_image_ang": 8.1, "atoms_from_its_middle_ang": ["Zn -1.35 0.00 0.00", "Zn 1.35 0.00 0.00"], "nearest_slab_atoms_ang": ["Ir 0.00 0.83 -1.95", "Ir 2.77 0.79 -1.94", "Ir -2.77 0.79 -1.94", "Ir -1.37 -1.65 -1.95", "Ir 1.37 -1.65 -1.96"]}, "heaped": {"shape": "a line", "raised_atoms": 1, "distances_between_neighbours_ang": [2.43], "each_atom's_nearest_in_the_slab_ang": ["Ir 4.64", "Ir 2.52, Ir 2.52, Ir 2.52"], "heights_over_the_clean_slab's_highest_atom_but_H_ang": [4.39, 1.96], "largest_move_of_a_slab_atom_but_H_ang": 0.07, "bader_charge_e": 0.59, "atoms'_Hirshfeld_moments_muB": [0.0, 0.0], "moment_of_the_cell_muB": 0.0, "work_function_eV": 4.18, "binding_within_the_cluster_lifted_off_and_frozen_eV": -0.1, "binding_of_that_frozen_cluster_to_the_slab_eV": 2.96, "distance_to_its_periodic_image_ang": 10.8, "atoms_from_its_middle_ang": ["Zn -0.02 -0.02 1.22", "Zn 0.02 0.02 -1.22"], "nearest_slab_atoms_ang": ["Ir 1.42 0.83 -3.15", "Ir -1.39 0.84 -3.14", "Ir 0.02 -1.60 -3.15"]}}, "lone_adatom": {"binding_against_the_free_atom_eV": {"r²SCAN+rVV10": 2.07, "RPBE": 1.17, "PBEsol": 1.94}, "in_r²SCAN+rVV10": {"each_atom's_nearest_in_the_slab_ang": ["Ir 2.52, Ir 2.52, Ir 2.52"], "heights_over_the_clean_slab's_highest_atom_but_H_ang": [1.94], "largest_move_of_a_slab_atom_but_H_ang": 0.07, "bader_charge_e": 0.46, "atoms'_Hirshfeld_moments_muB": [0.0], "moment_of_the_cell_muB": 0.0, "work_function_eV": 5.01}}, "free_atom's_unpaired_electrons": {"r²SCAN+rVV10": 0.0, "RPBE": 0.0, "PBEsol": 0.0}, "bulk_metal_cohesive_energy_eV": {"r²SCAN+rVV10": 1.69, "RPBE": 0.74, "PBEsol": 1.58}, "clean_slab_in_r²SCAN+rVV10": {"work_function_eV": 5.57}, "run_times": ["search for a cluster's structures on the learned potential PET-MAD-S v1.6.0, 2 runs (65 to 66 atoms): 152 to 252 s each on 8 vCPUs (AMD EPYC).", "search for a cluster's structures on the learned potential PET-OMat-S v1.0.0, 2 runs (65 to 66 atoms): 89 to 225 s each on 8 vCPUs (AMD EPYC).", "r²SCAN+rVV10 points of a first look at a cluster (first steps chosen on PET-MAD-S v1.6.0, corrected to them), in the DFT code, 8 runs (65 to 66 atoms): 17 to 18 s each on one H100.", "r²SCAN+rVV10 points of a first look at a cluster (first steps chosen on PET-OMat-S v1.0.0, corrected to them), in the DFT code, 6 runs (65 to 66 atoms): 15 to 16 s each on one H100.", "r²SCAN+rVV10 points that relax a cluster (first steps chosen on PET-MAD-S v1.6.0, corrected to them), in the DFT code (66 atoms): 27 s on one H100.", "r²SCAN+rVV10 points that relax a cluster, with the search for lower states (first steps chosen on PET-OMat-S v1.0.0, corrected to them), in the DFT code, 3 runs (65 to 66 atoms): 44 to 45 s each on one H100.", "r²SCAN+rVV10 points that relax a cluster, with the search for lower states (first steps chosen on PET-MAD-S v1.6.0, corrected to them), in the DFT code, 3 runs (65 to 66 atoms): 47 to 48 s each on one H100.", "RPBE points that relax a cluster, with the search for lower states (first steps chosen on PET-OMat-S v1.0.0, corrected to them), in the DFT code (66 atoms): 25 s on one H100.", "PBEsol points that relax a cluster, with the search for lower states (first steps chosen on PET-OMat-S v1.0.0, corrected to them), in the DFT code (66 atoms): 24 s on one H100.", "r²SCAN+rVV10 single points of a cluster lifted off its slab, with the search for lower states, in the DFT code, 2 runs (2 atoms): 9 s each on one H100.", "RPBE points that relax a cluster, with the search for lower states (first steps chosen on PET-MAD-S v1.6.0, corrected to them), in the DFT code, 2 runs (65 to 66 atoms): 26 to 27 s each on one H100.", "PBEsol points that relax a cluster, with the search for lower states (first steps chosen on PET-MAD-S v1.6.0, corrected to them), in the DFT code, 2 runs (65 to 66 atoms): 26 to 27 s each on one H100.", "r²SCAN+rVV10 relaxation of a bulk metal in the DFT code, 2 runs (1 to 2 atoms): 12 to 16 s each on 8 vCPUs (AMD EPYC).", "r²SCAN+rVV10 relaxation of a clean slab (64 atoms): 576 s on 16 vCPUs (AMD EPYC).", "test of whether clusters break a slab's bonds, on the learned potential PET-MAD-S v1.6.0 (68 atoms): 92 s on 4 vCPUs (AMD EPYC).", "test of whether clusters break a slab's bonds, on the learned potential PET-OMat-S v1.0.0 (68 atoms): 58 s on 4 vCPUs (AMD EPYC).", "RPBE relaxation of a bulk metal in the DFT code, 2 runs (1 to 2 atoms): 8 to 9 s each on 8 vCPUs (AMD EPYC).", "RPBE relaxation of a clean slab, 2 runs (64 atoms): 17 to 222 s each on 16 vCPUs (AMD EPYC).", "PBEsol relaxation of a bulk metal in the DFT code, 2 runs (1 to 2 atoms): 8 s each on 8 vCPUs (AMD EPYC).", "PBEsol relaxation of a clean slab, 2 runs (64 atoms): 17 to 204 s each on 16 vCPUs (AMD EPYC).", "r²SCAN+rVV10 single point of a clean slab, with the search for lower states, in the DFT code (64 atoms): 574 s on 16 vCPUs (AMD EPYC).", "r²SCAN+rVV10 states of a free atom in the DFT code (1 atoms): 24 s on 8 vCPUs (AMD EPYC).", "RPBE single point of a clean slab, with the search for lower states, in the DFT code (64 atoms): 209 s on 16 vCPUs (AMD EPYC).", "RPBE states of a free atom in the DFT code (1 atoms): 7 s on 8 vCPUs (AMD EPYC).", "PBEsol single point of a clean slab, with the search for lower states, in the DFT code (64 atoms): 223 s on 16 vCPUs (AMD EPYC).", "PBEsol states of a free atom in the DFT code (1 atoms): 11 s on 8 vCPUs (AMD EPYC)."]}